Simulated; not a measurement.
{"material": "P-43m Cu₃NbSe₄(100) on Fd-3m C(100)", "family": "junctions of semiconductors and insulators", "design": {"substrate": "C", "film": "Cu3NbSe4", "fit": 1}, "method": "One abrupt interface between two stoichiometric slabs in vacuum, at 0 K, with the film strained to the substrate. Indices are on the axes of each space group's standard setting. Each crystal was relaxed beforehand in r²SCAN+rVV10 in VASP. The learned potential PET-MAD ranked its faces and endings, and with D3 chose the arrangement, and but for magnetic metals and some other magnets set the film's thinning and inner displacements and each slab's far face, which DFT holds as they are. r²SCAN+rVV10 in our DFT code (PAW, 480 eV, dipole correction) relaxed up to 6 Å on each side of the interface, and the same atoms of each slab alone, for up to three pairs of endings. The values are those of the pair with the highest work of separation less the cost of its two cuts, which is the potential's. That pair's bare film is then compared, by its shape, with a table, made once beforehand, of the substrates that this library's calculations relaxed for the same cut of its face. Here the most like of them lies clearly above the lowest in a cell that tiles this one, of those with no more paired anions. So the film is also started from that lowest slab, strained to fit, and relaxed and run in the same way as the search's. It ends 0.21 J/m² lower, so the work of separation, the film's bare levels and the dipole are that film's. The field that carries the film's band edges to the interface in the joined cell is still fitted with the search's own film. Band edges are those of the unstrained bulk crystals in HSE06, plus any spin–orbit shift, lined up by the atoms' potentials in each slab's middle, and followed to the interface along any field there. The spin–orbit shifts of Cu₃NbSe₄ are from r²SCAN in VASP.", "check_against_measurements": {"summary": "The valence offsets were compared with published measurements on 103 pairs, whatever face was measured, and the conduction offsets on 40, many of them derived from measured gaps. They were 0.91 and 0.93 eV off (root mean square). Half of the valence offsets were within 0.38 eV, but 19 missed by over 1 eV, and the worst by 3.9 eV. Sorted afterwards, those with a face that is said to be made neutral by a partly filled plane, or with a warning of a field, did no better than predicting no change, and those with a gap of over 6 eV were about 1.2 eV off. The work and the dipole are unchecked. About a fifth of the library was added after this comparison: most of its magnets, ordered alloys and semimetals, every crystal of over 24 atoms, and those with Pr, Nd or a noble gas.", "properties": {"valence offset": {"bar": "missed, with a mean error in a change of 0.92 eV, against a bar of 0.35 and 1.76 for predicting no change", "least_change_taken_as_resolved": "0.95 eV"}, "conduction offset": {"bar": "missed, with a mean error in a change of 0.70 eV, against a bar of 0.35 and 1.42 for predicting no change", "least_change_taken_as_resolved": "0.95 eV"}}}, "known_limit": "Our DFT code often warns that a k-mesh, which is shifted off Γ, lacks the crystal's symmetry. For 107 bulk crystals with that warning, the HSE06 gaps were within 0.1 eV of VASP's. Its effect on the slabs is untested.", "warnings": ["Nothing tests how far the two crystals would react in time, or whether this interface could be grown. Other faces, endings or oxygen contents can give very different values."], "caution": "Some of these results are doubtful; see the notes after them.", "substrate": {"formula": "C", "space_group": "Fd-3m", "lattice_lengths_A": [3.559, 3.559, 3.559], "face": "(100)", "cells_in_the_ending": 1, "outer_planes_before_relaxing": "C, C at 0.9 Å, C at 1.8 Å, C at 2.7 Å", "hse06_gap_eV": 5.3, "r2scan_rvv10_gap_without_spin_orbit_coupling_eV": 4.34, "spin_orbit_coupling_included": false, "bare_ionisation_energy_eV": null, "bare_electron_affinity_eV": null}, "film": {"formula": "Cu3NbSe4", "space_group": "P-43m", "lattice_lengths_A": [5.622, 5.622, 5.622], "face": "(100)", "cells_in_the_ending": 2, "outer_planes_before_relaxing": "Cu, Se₄ at 1.4 Å, Cu₄Nb₂ at 2.8 Å", "on_the_relaxed_bare_face": "each element's outermost atom lies at a depth of 0.0 Å for Se, 1.4 Å for Cu and 1.4 Å for Nb", "note": "The lattice lengths are the unstrained crystal's, and the bare levels the strained film's.", "hse06_gap_eV": 2.15, "r2scan_rvv10_gap_without_spin_orbit_coupling_eV": 1.51, "spin_orbit_coupling_included": true, "bare_ionisation_energy_eV": 6.2, "bare_electron_affinity_eV": 4.05}, "fit": "2 cells of Cu₃NbSe₄(100) on 10 of C(100), with [01-1] along [01-2], in 63.3 Å² and 244 atoms; the film is strained by +0.1% and +0.1% in the plane and +0.1% along its normal", "values": {"valence_offset_eV": 0.45, "conduction_offset_eV": -2.71, "work_of_separation_J_per_m2": null, "shortest_distance_across_A": 1.95, "interface_dipole_eV": null, "alignment": "straddling (type I), with the lower conduction edge in Cu₃NbSe₄ and the higher valence edge in Cu₃NbSe₄"}, "standard_errors": {}, "definitions": {"valence_offset_eV": "The film's valence edge less the substrate's.", "conduction_offset_eV": "The film's conduction edge less the substrate's.", "work_of_separation_J_per_m2": "The energy to part the interface into two relaxed slabs, with the film still strained.", "shortest_distance_across_A": "The shortest distance between an atom of the substrate and one of the film.", "interface_dipole_eV": "How far joining raises the film's levels against the substrate's, from where a common vacuum level puts them."}, "search": ["C ends, before relaxing and in one cell of its face, in C, C at 0.9 Å, C at 1.8 Å, C at 2.7 Å", "Cu₃NbSe₄(100) is made neutral by a partly filled outer plane, and ends, before relaxing and in 2 cells of its face, in Cu, Se₄ at 1.4 Å, Cu₄Nb₂ at 2.8 Å", "the far face of C, away from the interface, is capped with hydrogen, which the count of atoms includes"], "other_endings": [], "bonding": "shortest distance across 1.95 Å (Cu–C, the film's atom first); contacts within 1.17 times their covalent radii and 0.7 Å of both atoms' shortest: Cu–C 3.2 per nm² at 1.95–1.96 Å", "structure": {"cell_A": [[2.516, 7.549, 0.0], [-7.549, 2.516, 0.0], [0.0, 0.0, 51.2]], "symbols": "C C C C C C C C C C C C C C C C H H C C C C C C C C C C C C C C C C H H C C C C C C C C C C C C C C C C H H C C C C C C C C C C C C C C C C H H C C C C C C C C C C C C C C C C H H C C C C C C C C C C C C C C C C H H C C C C C C C C C C C C C C C C H H C C C C C C C C C C C C C C C C H H C C C C C C C C C C C C C C C C H H C C C C C C C C C C C C C C C C H H Cu Se Se Se Se Cu Cu Nb Cu Cu Nb Se Se Se Se Cu Cu Se Se Se Se Cu Cu Nb Cu Cu Nb Se Se Se Se Cu Cu Se Se Se Se Cu Cu Nb Cu Cu Nb Se Se Se Se Cu Cu Se Se Se Se Cu Cu Nb Cu Cu Nb Se Se Se Se Cu", "substrate_atoms": 180, "positions_from_the_learned_potential_A": [[-4.88, 3.78, 7.57], [-5.04, 2.52, 8.41], [-3.78, 2.52, 9.31], [-3.77, 3.77, 10.19], [-5.03, 3.77, 11.08], [-5.03, 2.52, 11.96], [-3.77, 2.52, 12.85], [-3.77, 3.77, 13.74], [-5.03, 3.77, 14.63], [-5.03, 2.52, 15.52], [-3.77, 2.52, 16.41], [-3.79, 3.77, 17.3], [-5.03, 3.77, 18.21], [-5.02, 2.42, 19.08], [-3.78, 2.52, 20.02], [-4.34, 3.78, 20.69], [-5.28, 3.78, 6.56], [-3.88, 3.77, 7.32], [-4.88, 6.29, 7.57], [-5.04, 5.03, 8.41], [-3.78, 5.03, 9.31], [-3.77, 6.29, 10.19], [-5.03, 6.29, 11.08], [-5.03, 5.03, 11.96], [-3.77, 5.03, 12.85], [-3.77, 6.29, 13.74], [-5.03, 6.29, 14.63], [-5.03, 5.03, 15.52], [-3.77, 5.03, 16.41], [-3.77, 6.3, 17.31], [-5.04, 6.3, 18.16], [-5.03, 5.12, 19.07], [-3.78, 5.04, 20.01], [-3.21, 6.29, 20.68], [-5.28, 6.29, 6.56], [-3.88, 6.29, 7.32], [-4.88, 8.81, 7.57], [-5.04, 7.55, 8.41], [-3.78, 7.55, 9.31], [-3.77, 8.81, 10.19], [-5.03, 8.81, 11.08], [-5.03, 7.55, 11.96], [-3.77, 7.55, 12.85], [-3.77, 8.81, 13.74], [-5.03, 8.81, 14.63], [-5.03, 7.55, 15.52], [-3.77, 7.55, 16.41], [-3.77, 8.81, 17.3], [-5.02, 8.81, 18.22], [-5.03, 7.46, 19.08], [-3.77, 7.55, 20.0], [-4.27, 8.8, 20.74], [-5.28, 8.81, 6.56], [-3.88, 8.8, 7.32], [-2.37, 3.78, 7.57], [-2.52, 2.52, 8.41], [-1.26, 2.52, 9.31], [-1.26, 3.77, 10.19], [-2.52, 3.77, 11.08], [-2.52, 2.52, 11.96], [-1.26, 2.52, 12.85], [-1.26, 3.77, 13.74], [-2.52, 3.77, 14.63], [-2.52, 2.52, 15.52], [-1.26, 2.52, 16.41], [-1.24, 3.77, 17.29], [-2.52, 3.77, 18.16], [-2.51, 2.61, 19.09], [-1.25, 2.52, 20.03], [-0.69, 3.77, 20.7], [-2.76, 3.78, 6.56], [-1.36, 3.77, 7.32], [-2.37, 6.29, 7.57], [-2.52, 5.03, 8.41], [-1.26, 5.03, 9.31], [-1.26, 6.29, 10.19], [-2.52, 6.29, 11.08], [-2.52, 5.03, 11.96], [-1.26, 5.03, 12.85], [-1.26, 6.29, 13.74], [-2.52, 6.29, 14.63], [-2.52, 5.03, 15.52], [-1.26, 5.03, 16.41], [-1.27, 6.3, 17.3], [-2.51, 6.29, 18.21], [-2.51, 4.94, 19.08], [-1.26, 5.04, 20.02], [-1.82, 6.29, 20.7], [-2.76, 6.29, 6.56], [-1.36, 6.29, 7.32], [-2.37, 8.81, 7.57], [-2.52, 7.55, 8.41], [-1.26, 7.55, 9.31], [-1.26, 8.81, 10.19], [-2.52, 8.81, 11.08], [-2.52, 7.55, 11.96], [-1.26, 7.55, 12.85], [-1.26, 8.81, 13.74], [-2.52, 8.81, 14.63], [-2.52, 7.55, 15.52], [-1.26, 7.55, 16.41], [-3.77, 1.26, 17.31], [-2.51, 8.81, 18.16], [-2.51, 7.65, 19.08], [-1.26, 7.55, 20.02], [-3.21, 1.26, 20.7], [-2.76, 8.81, 6.56], [-1.36, 8.8, 7.32], [0.15, 1.26, 7.57], [2.51, 7.55, 8.41], [-6.29, 2.52, 9.31], [-6.29, 3.77, 10.19], [-0.0, 1.26, 11.08], [0.0, 0.0, 11.96], [-6.29, 2.52, 12.85], [-6.29, 3.77, 13.74], [-0.0, 1.26, 14.63], [0.0, 0.0, 15.52], [-6.29, 2.52, 16.41], [-6.28, 3.77, 17.3], [-0.01, 1.24, 18.17], [0.01, 0.08, 19.09], [-6.28, 2.51, 20.01], [-5.73, 3.77, 20.69], [-0.25, 1.26, 6.56], [-6.39, 3.77, 7.32], [0.15, 3.78, 7.57], [-0.01, 2.52, 8.41], [-6.29, 5.03, 9.31], [-6.29, 6.29, 10.19], [-0.0, 3.77, 11.08], [-0.0, 2.52, 11.96], [-6.29, 5.03, 12.85], [1.26, 3.77, 13.74], [-0.0, 3.77, 14.63], [-0.0, 2.52, 15.52], [-6.29, 5.03, 16.41], [1.25, 3.78, 17.29], [0.0, 3.77, 18.2], [-0.0, 2.42, 19.08], [-6.29, 5.03, 20.02], [0.7, 3.78, 20.69], [-0.25, 3.78, 6.56], [1.15, 3.77, 7.32], [0.15, 6.29, 7.57], [-0.01, 5.03, 8.41], [1.26, 5.03, 9.31], [1.26, 6.29, 10.19], [-0.0, 6.29, 11.08], [-0.0, 5.03, 11.96], [1.26, 5.03, 12.85], [1.26, 6.29, 13.74], [0.0, 6.29, 14.63], [-0.0, 5.03, 15.52], [1.26, 5.03, 16.41], [1.27, 6.29, 17.3], [-0.01, 6.29, 18.16], [-0.0, 5.12, 19.08], [1.26, 5.04, 20.0], [1.78, 6.29, 20.74], [-0.25, 6.29, 6.56], [1.15, 6.29, 7.32], [-2.37, 1.26, 7.57], [-0.01, 7.55, 8.41], [1.26, 7.55, 9.31], [-1.26, 1.26, 10.19], [-2.52, 1.26, 11.08], [-0.0, 7.55, 11.96], [1.26, 7.55, 12.85], [-1.26, 1.26, 13.74], [-2.52, 1.26, 14.63], [-0.0, 7.55, 15.52], [1.26, 7.55, 16.41], [-1.27, 1.26, 17.3], [-2.52, 1.26, 18.21], [0.0, 7.45, 19.09], [1.26, 7.55, 20.01], [-1.82, 1.26, 20.69], [-2.76, 1.26, 6.56], [-1.36, 1.26, 7.32], [-2.55, 3.63, 44.64], [-3.2, 1.71, 43.51], [-1.91, 5.56, 43.51], [-5.71, 6.75, 43.53], [-6.95, 3.03, 43.53], [-1.25, 1.13, 42.11], [-5.11, 2.42, 42.1], [-2.56, 3.63, 42.06], [-3.86, 6.14, 42.12], [-0.01, 4.86, 42.11], [-5.07, 8.67, 42.2], [-4.45, 4.27, 40.68], [-0.66, 3.0, 40.68], [0.6, 6.78, 40.74], [-3.19, 8.04, 40.74], [-2.56, 3.64, 39.32], [-5.07, 8.67, 39.32], [-3.19, 1.74, 37.92], [-1.92, 5.53, 37.92], [-5.71, 6.77, 37.92], [-6.95, 3.01, 37.92], [-1.29, 1.12, 36.52], [-5.07, 2.38, 36.5], [-2.56, 3.63, 36.5], [-3.81, 6.15, 36.52], [-0.04, 4.89, 36.5], [-5.07, 8.67, 36.5], [-4.45, 4.28, 35.09], [-0.66, 2.99, 35.09], [0.58, 6.79, 35.09], [-3.18, 8.03, 35.09], [-2.56, 3.64, 33.69], [-5.07, 8.67, 33.69], [-3.19, 1.74, 32.29], [-1.92, 5.53, 32.29], [-5.71, 6.77, 32.29], [-6.95, 3.01, 32.29], [-1.29, 1.12, 30.89], [-5.07, 2.38, 30.87], [-2.56, 3.63, 30.88], [-3.81, 6.15, 30.89], [-0.04, 4.89, 30.87], [-5.07, 8.67, 30.88], [-4.45, 4.28, 29.46], [-0.66, 2.99, 29.46], [0.58, 6.79, 29.46], [-3.18, 8.03, 29.46], [-2.56, 3.64, 28.05], [-5.08, 8.67, 28.1], [-3.21, 1.76, 26.64], [-1.89, 5.51, 26.63], [-5.68, 6.75, 26.72], [-6.99, 3.03, 26.73], [-1.3, 1.13, 25.27], [-5.11, 2.47, 25.29], [-2.56, 3.64, 25.19], [-3.82, 6.15, 25.28], [-0.0, 4.79, 25.26], [-5.07, 8.67, 25.35], [-4.46, 4.31, 23.86], [-0.67, 2.95, 23.84], [0.6, 6.73, 23.88], [-3.19, 8.1, 23.88], [-5.04, 8.76, 22.56]], "relaxed_positions_A": [[-4.88, 3.78, 7.57], [-5.04, 2.52, 8.41], [-3.78, 2.52, 9.31], [-3.77, 3.77, 10.19], [-5.03, 3.77, 11.08], [-5.03, 2.52, 11.96], [-3.77, 2.52, 12.85], [-3.77, 3.77, 13.74], [-5.03, 3.77, 14.63], [-5.03, 2.52, 15.52], [-3.77, 2.52, 16.41], [-3.78, 3.78, 17.3], [-5.03, 3.77, 18.22], [-5.03, 2.43, 19.09], [-3.78, 2.51, 20.03], [-4.34, 3.77, 20.7], [-5.28, 3.78, 6.56], [-3.88, 3.77, 7.32], [-4.88, 6.29, 7.57], [-5.04, 5.03, 8.41], [-3.78, 5.03, 9.31], [-3.77, 6.29, 10.19], [-5.03, 6.29, 11.08], [-5.03, 5.03, 11.96], [-3.77, 5.03, 12.85], [-3.77, 6.29, 13.74], [-5.03, 6.29, 14.63], [-5.03, 5.03, 15.52], [-3.77, 5.03, 16.41], [-3.77, 6.29, 17.3], [-5.03, 6.29, 18.16], [-5.03, 5.12, 19.09], [-3.78, 5.03, 20.03], [-3.21, 6.29, 20.7], [-5.28, 6.29, 6.56], [-3.88, 6.29, 7.32], [-4.88, 8.81, 7.57], [-5.04, 7.55, 8.41], [-3.78, 7.55, 9.31], [-3.77, 8.81, 10.19], [-5.03, 8.81, 11.08], [-5.03, 7.55, 11.96], [-3.77, 7.55, 12.85], [-3.77, 8.81, 13.74], [-5.03, 8.81, 14.63], [-5.03, 7.55, 15.52], [-3.77, 7.55, 16.41], [-3.78, 8.81, 17.3], [-5.03, 8.8, 18.22], [-5.03, 7.47, 19.09], [-3.77, 7.55, 20.02], [-4.29, 8.8, 20.75], [-5.28, 8.81, 6.56], [-3.88, 8.8, 7.32], [-2.37, 3.78, 7.57], [-2.52, 2.52, 8.41], [-1.26, 2.52, 9.31], [-1.26, 3.77, 10.19], [-2.52, 3.77, 11.08], [-2.52, 2.52, 11.96], [-1.26, 2.52, 12.85], [-1.26, 3.77, 13.74], [-2.52, 3.77, 14.63], [-2.52, 2.52, 15.52], [-1.26, 2.52, 16.41], [-1.25, 3.77, 17.3], [-2.52, 3.77, 18.16], [-2.52, 2.6, 19.09], [-1.26, 2.52, 20.03], [-0.69, 3.78, 20.7], [-2.76, 3.78, 6.56], [-1.36, 3.77, 7.32], [-2.37, 6.29, 7.57], [-2.52, 5.03, 8.41], [-1.26, 5.03, 9.31], [-1.26, 6.29, 10.19], [-2.52, 6.29, 11.08], [-2.52, 5.03, 11.96], [-1.26, 5.03, 12.85], [-1.26, 6.29, 13.74], [-2.52, 6.29, 14.63], [-2.52, 5.03, 15.52], [-1.26, 5.03, 16.41], [-1.26, 6.29, 17.3], [-2.51, 6.29, 18.22], [-2.51, 4.94, 19.09], [-1.26, 5.03, 20.03], [-1.82, 6.29, 20.7], [-2.76, 6.29, 6.56], [-1.36, 6.29, 7.32], [-2.37, 8.81, 7.57], [-2.52, 7.55, 8.41], [-1.26, 7.55, 9.31], [-1.26, 8.81, 10.19], [-2.52, 8.81, 11.08], [-2.52, 7.55, 11.96], [-1.26, 7.55, 12.85], [-1.26, 8.81, 13.74], [-2.52, 8.81, 14.63], [-2.52, 7.55, 15.52], [-1.26, 7.55, 16.41], [-3.77, 1.26, 17.3], [-2.52, 8.81, 18.16], [-2.52, 7.63, 19.08], [-1.26, 7.55, 20.03], [-3.21, 1.25, 20.7], [-2.76, 8.81, 6.56], [-1.36, 8.8, 7.32], [0.15, 1.26, 7.57], [2.51, 7.55, 8.41], [-6.29, 2.52, 9.31], [-6.29, 3.77, 10.19], [-0.0, 1.26, 11.08], [0.0, 0.0, 11.96], [-6.29, 2.52, 12.85], [-6.29, 3.77, 13.74], [0.0, 1.26, 14.63], [0.0, 0.0, 15.52], [-6.29, 2.52, 16.41], [-6.28, 3.77, 17.3], [0.0, 1.25, 18.17], [0.0, 0.08, 19.09], [-6.29, 2.51, 20.03], [-5.73, 3.77, 20.7], [-0.25, 1.26, 6.56], [-6.39, 3.77, 7.32], [0.15, 3.78, 7.57], [-0.01, 2.52, 8.41], [-6.29, 5.03, 9.31], [-6.29, 6.29, 10.19], [-0.0, 3.77, 11.08], [0.0, 2.52, 11.96], [-6.29, 5.03, 12.85], [1.26, 3.77, 13.74], [0.0, 3.77, 14.63], [0.0, 2.52, 15.52], [-6.29, 5.03, 16.41], [1.25, 3.78, 17.3], [-0.0, 3.77, 18.21], [0.0, 2.43, 19.09], [-6.29, 5.03, 20.03], [0.7, 3.77, 20.7], [-0.25, 3.78, 6.56], [1.15, 3.77, 7.32], [0.15, 6.29, 7.57], [-0.01, 5.03, 8.41], [1.26, 5.03, 9.31], [1.26, 6.29, 10.19], [-0.0, 6.29, 11.08], [0.0, 5.03, 11.96], [1.26, 5.03, 12.85], [1.26, 6.29, 13.74], [0.0, 6.29, 14.63], [0.0, 5.03, 15.52], [1.26, 5.03, 16.41], [1.26, 6.29, 17.3], [-0.0, 6.29, 18.16], [-0.0, 5.12, 19.08], [1.25, 5.03, 20.03], [1.78, 6.29, 20.75], [-0.25, 6.29, 6.56], [1.15, 6.29, 7.32], [-2.37, 1.26, 7.57], [-0.01, 7.55, 8.41], [1.26, 7.55, 9.31], [-1.26, 1.26, 10.19], [-2.52, 1.26, 11.08], [0.0, 7.55, 11.96], [1.26, 7.55, 12.85], [-1.26, 1.26, 13.74], [-2.52, 1.26, 14.63], [0.0, 7.55, 15.52], [1.26, 7.55, 16.41], [-1.26, 1.26, 17.3], [-2.52, 1.26, 18.21], [-0.0, 7.47, 19.08], [1.26, 7.55, 20.02], [-1.82, 1.26, 20.7], [-2.76, 1.26, 6.56], [-1.36, 1.26, 7.32], [-2.53, 3.66, 44.66], [-3.19, 1.74, 43.53], [-1.9, 5.59, 43.52], [-5.7, 6.78, 43.55], [-6.94, 3.06, 43.55], [-1.24, 1.16, 42.13], [-5.09, 2.44, 42.12], [-2.54, 3.66, 42.07], [-3.85, 6.17, 42.13], [0.01, 4.89, 42.12], [-5.06, 8.7, 42.22], [-4.44, 4.3, 40.69], [-0.64, 3.03, 40.69], [0.61, 6.81, 40.76], [-3.18, 8.07, 40.76], [-2.54, 3.66, 39.33], [-5.06, 8.7, 39.33], [-3.18, 1.77, 37.94], [-1.9, 5.56, 37.93], [-5.7, 6.8, 37.94], [-6.94, 3.04, 37.93], [-1.28, 1.15, 36.53], [-5.06, 2.4, 36.51], [-2.54, 3.66, 36.52], [-3.8, 6.18, 36.53], [-0.03, 4.92, 36.51], [-5.06, 8.7, 36.52], [-4.44, 4.31, 35.11], [-0.65, 3.02, 35.1], [0.6, 6.82, 35.11], [-3.17, 8.06, 35.1], [-2.54, 3.66, 33.71], [-5.06, 8.7, 33.71], [-3.18, 1.77, 32.31], [-1.9, 5.56, 32.31], [-5.7, 6.8, 32.31], [-6.94, 3.04, 32.31], [-1.28, 1.15, 30.9], [-5.06, 2.4, 30.88], [-2.54, 3.66, 30.89], [-3.8, 6.18, 30.9], [-0.03, 4.92, 30.88], [-5.06, 8.7, 30.89], [-4.44, 4.31, 29.48], [-0.65, 3.02, 29.48], [0.6, 6.82, 29.48], [-3.17, 8.06, 29.48], [-2.54, 3.67, 28.06], [-5.06, 8.7, 28.11], [-3.22, 1.79, 26.66], [-1.86, 5.55, 26.66], [-5.65, 6.79, 26.73], [-6.99, 3.07, 26.74], [-1.3, 1.15, 25.3], [-5.11, 2.54, 25.3], [-2.54, 3.67, 25.21], [-3.78, 6.2, 25.31], [0.03, 4.8, 25.28], [-5.06, 8.71, 25.35], [-4.44, 4.38, 23.89], [-0.65, 2.97, 23.87], [0.61, 6.75, 23.88], [-3.17, 8.16, 23.89], [-5.04, 8.77, 22.56]], "largest_force_eV_per_A": 0.147}, "notes_on_the_results": {"warnings": ["Alone, the slab of C has states deep in its gap, as a face that isn't fully reconstructed does. Its bare levels, the dipole and the work may therefore be far from a real surface's, and so may the line-up where the crystals hardly bond.", "Cu₃NbSe₄'s bare levels, and so the dipole, are those of its partly filled plane, and may be far from a real surface's. So may the line-up, where the crystals hardly bond.", "Alone, the slab of Cu₃NbSe₄ has rearranged, moving an atom of Cu by 4.0 Å. Its bare levels are that slab's, and the work is measured against it.", "The joined cell is the search's own, and wasn't started again from the lower bare film, so it may not be the lowest. A lower one would have a higher work, and could have another line-up and dipole.", "The comparison with measurements had each search's own bare slabs and joined cell, so it doesn't test a work that is found this way."], "why_null": "Values of bare_ionisation_energy_eV, bare_electron_affinity_eV, work_of_separation_J_per_m2 and interface_dipole_eV that aren't known to be sound are left out."}, "run_times": ["structure search with the learned potential PET-MAD and D3 (244 atoms): 1,318 s on 16 vCPUs (AMD EPYC).", "r²SCAN+rVV10 potentials and edges of a bulk crystal in our DFT code, 2 runs (2 to 8 atoms): 6 to 7 s each on 16 vCPUs (AMD EPYC).", "HSE06 band edges of a bulk crystal in our DFT code, 2 runs (2 to 8 atoms): 4 to 23 s each on 16 vCPUs (AMD EPYC).", "r²SCAN+rVV10 relaxation of a slab in our DFT code, 3 runs (64 to 244 atoms): 59 to 1,474 s each on 16 vCPUs (AMD EPYC, Intel Xeon).", "r²SCAN+rVV10 single point of a slab in our DFT code, 3 runs (64 to 244 atoms): 58 to 435 s each on 16 vCPUs (AMD EPYC, Intel Xeon).", "r²SCAN+rVV10 relaxation of the film that starts from the table's slab in our DFT code (64 atoms): 109 s on 16 vCPUs (Intel Xeon).", "r²SCAN+rVV10 single point of the film that starts from the table's slab in our DFT code (64 atoms): 98 s on 16 vCPUs (Intel Xeon).", "HSE06 band edges of C, at listed points and over the zone, in our DFT code (2 atoms): 6 s on 16 vCPUs (AMD EPYC).", "HSE06 band edges of Cu₃NbSe₄, at listed points and over the zone, in our DFT code (8 atoms): 19 s on 16 vCPUs (AMD EPYC)."]}